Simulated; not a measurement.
{"material": "Pm-3m ScPt(110) on Pa-3 MgSe₂(110)", "family": "metals on semiconductors and insulators", "design": {"substrate": "MgSe2", "film": "ScPt", "fit": 1}, "method": "One abrupt interface between two stoichiometric slabs in vacuum, at 0 K, with the film strained to the substrate. Indices are on the axes of each space group's standard setting. Each crystal was relaxed beforehand in r²SCAN+rVV10 in VASP. The learned potential PET-MAD ranked its faces and endings, and with D3 chose the arrangement, and but for magnetic metals and some other magnets set the film's thinning and inner displacements and each slab's far face, which DFT holds as they are. r²SCAN+rVV10 in our DFT code (PAW, 480 eV, dipole correction) relaxed up to 6 Å on each side of the interface, and the same atoms of each slab alone, for up to three pairs of endings. The values are those of the pair with the highest work of separation less the cost of its two cuts, which is the potential's less what the bare slabs gain in DFT. Band edges are those of the unstrained bulk crystals in HSE06, plus any spin–orbit shift from r²SCAN in VASP, lined up by the atoms' potentials in each slab's middle, and followed to the interface along any field there.", "check_against_measurements": {"summary": "The barriers were compared with published measurements on 249 pairs, whatever face was measured and with a pair's two barriers related by its measured gap, and were 0.45 eV off for electrons and 0.53 for holes (root mean square), with the largest misses on wide gaps. Their differences between two substrates under one metal beat predicting none, though for electrons only narrowly without the gaps of over 5 eV, but those between two metals on one substrate didn't: they were 0.44 eV off against 0.38, though 70% of those measured at 0.2 eV or more had the right sign. The works were compared with those of 62 pairs, mostly from liquid drops on ceramics or glass and then raised by 28% (the median by which the solid metals' calculated surface energies exceed their liquids' measured surface tensions), and were 0.76 J/m² too high on average, most of all on nitrides, SiC and diamond, and their differences were worse than predicting none (1.04 against 0.54 J/m²). The dipole is unchecked. Where two metals' barriers were calculated to differ by 0.65 eV or more, the measured difference was typically a third of that, so a ranking of metals is the calculation's, and may not hold in real contacts. The 25 electron barriers that were calculated at 0.6 eV or less, with 1.5 eV or more for holes, were 0.5 eV too low on average. About a fifth of the library was added after this comparison: most of its magnets, ordered alloys and semimetals, every crystal of over 24 atoms, and those with Pr, Nd or a noble gas. Eleven electron barriers with those metals, seven of them Cr's, were then 0.77 eV off, or 0.43 without Cr on BN, which was 2.2 eV too low. Three more were stopped unfinished.", "properties": {"electron barrier": {"bar": "missed, with an error in a change of substrate of 0.63 eV, against a bar of 0.40 and 1.31 for predicting no change", "least_change_taken_as_resolved": "0.65 eV"}, "hole barrier": {"bar": "missed, with an error in a change of substrate of 0.80 eV, against a bar of 0.40 and 1.71 for predicting no change", "least_change_taken_as_resolved": "0.8 eV"}}, "failed": {"a barrier's change between two metals on one substrate": "an error of 0.44 eV, against a bar of 0.40 and 0.38 for predicting no change", "work of separation": "an error in a change of 1.04 J/m², against a bar of 0.45 and 0.54 for predicting no change"}}, "known_limit": "Against measurements of liquid metals on crystals with a gap, this method's works of separation did worse than predicting no change. They are those of ideal, clean faces, and can be many times the measured ones, above all on diamond, SiC and nitrides.", "warnings": ["Nothing tests how far the two crystals would react in time, or whether this interface could be grown. Other faces, endings or oxygen contents can give very different values."], "caution": "Some of these results are doubtful; see the notes after them.", "substrate": {"formula": "MgSe2", "space_group": "Pa-3", "lattice_lengths_A": [6.441, 6.441, 6.441], "face": "(110)", "cells_in_the_ending": 1, "outer_planes_before_relaxing": "Se, Mg₂Se₂ at 1.0 Å, Se at 1.9 Å, Se at 2.3 Å", "on_the_relaxed_bare_face": "each element's outermost atom lies at a depth of 0.0 Å for Se and 1.3 Å for Mg", "hse06_gap_eV": 2.67, "r2scan_rvv10_gap_without_spin_orbit_coupling_eV": 2.09, "spin_orbit_coupling_included": true, "bare_ionisation_energy_eV": 6.1, "bare_electron_affinity_eV": 3.43}, "film": {"formula": "ScPt", "space_group": "Pm-3m", "lattice_lengths_A": [3.282, 3.282, 3.282], "face": "(110)", "cells_in_the_ending": 1, "outer_planes_before_relaxing": "ScPt, ScPt at 2.3 Å", "on_the_relaxed_bare_face": "each element's outermost atom lies at a depth of 0.0 Å for Sc and 0.3 Å for Pt", "note": "The lattice lengths are the unstrained crystal's, and the bare levels the strained film's.", "bare_work_function_eV": 3.71}, "fit": "4 cells of ScPt(110) on 1 of MgSe₂(110), with [001] along [001], in 58.7 Å² and 88 atoms; the film is strained by −1.9% and −1.9% in the plane and +2.0% along its normal", "values": {"electron_barrier_eV": 0.61, "hole_barrier_eV": 2.05, "work_of_separation_J_per_m2": 2.2, "shortest_distance_across_A": 2.45, "interface_dipole_eV": -0.34}, "standard_errors": {}, "definitions": {"electron_barrier_eV": "The substrate's conduction edge less the Fermi level.", "hole_barrier_eV": "The Fermi level less the substrate's valence edge.", "work_of_separation_J_per_m2": "The energy to part the interface into two relaxed slabs, with the film still strained.", "shortest_distance_across_A": "The shortest distance between an atom of the substrate and one of the film.", "interface_dipole_eV": "How far joining raises the film's levels against the substrate's, from where a common vacuum level puts them."}, "search": ["the learned potential PET-MAD, with D3's dispersion, relaxed 32 placings, and has a work of separation of 2.32 J/m² for this one", "MgSe₂ ends, before relaxing and in one cell of its face, in Se, Mg₂Se₂ at 1.0 Å, Se at 1.9 Å, Se at 2.3 Å", "ScPt ends, before relaxing and in one cell of its face, in ScPt, ScPt at 2.3 Å"], "other_endings": [], "bonding": "shortest distance across 2.45 Å (Pt–Se, the film's atom first); contacts within 1.17 times their covalent radii and 0.7 Å of both atoms' shortest: Pt–Se 3.4 per nm² at 2.45–2.50 Å, Sc–Se 13.6 per nm² at 2.61–3.05 Å, Pt–Mg 1.7 per nm² at 2.93 Å, Sc–Mg 1.7 per nm² at 3.18 Å", "structure": {"cell_A": [[6.441, 0.0, 0.0], [0.0, 9.109, 0.0], [0.0, 0.0, 43.2]], "symbols": "Se Mg Mg Se Se Se Se Mg Mg Se Se Se Se Mg Mg Se Se Se Se Mg Mg Se Se Se Se Mg Mg Se Se Se Se Mg Mg Se Se Se Se Mg Mg Se Se Se Se Mg Mg Se Se Se Sc Pt Sc Pt Sc Pt Sc Pt Sc Pt Sc Pt Sc Pt Sc Pt Sc Pt Sc Pt Sc Pt Sc Pt Sc Pt Sc Pt Sc Pt Sc Pt Sc Pt Sc Pt Sc Pt Sc Pt", "substrate_atoms": 48, "positions_from_the_learned_potential_A": [[5.46, 2.26, 6.97], [3.3, 6.92, 8.4], [3.25, 2.3, 8.32], [5.72, 5.9, 7.91], [0.79, 7.77, 7.98], [0.57, 2.33, 8.8], [3.97, 0.1, 9.38], [6.4, 4.6, 10.18], [0.11, 9.1, 10.23], [2.47, 5.49, 10.35], [3.92, 3.62, 10.42], [2.55, 9.11, 11.32], [5.77, 6.84, 11.59], [3.22, 2.28, 12.58], [3.22, 6.83, 12.58], [5.76, 1.31, 12.58], [0.69, 3.25, 12.58], [0.69, 6.83, 13.55], [3.91, 4.55, 13.89], [0.0, 0.0, 14.86], [0.0, 4.55, 14.86], [2.53, 0.97, 14.86], [3.91, 8.14, 14.86], [2.53, 4.55, 15.83], [5.76, 2.28, 16.17], [3.22, 6.83, 17.14], [3.22, 2.28, 17.14], [5.76, 5.86, 17.14], [0.69, 7.8, 17.14], [0.69, 2.28, 18.11], [3.91, 0.0, 18.44], [0.03, 4.52, 19.38], [6.43, 9.1, 19.34], [2.54, 5.54, 19.41], [3.93, 3.61, 19.47], [2.52, 0.07, 20.4], [5.77, 6.78, 20.66], [3.22, 2.33, 21.65], [3.25, 6.97, 21.57], [5.72, 1.22, 21.6], [0.61, 3.23, 21.76], [0.82, 6.83, 22.51], [4.13, 2.97, 24.17], [5.11, 0.54, 24.16], [5.71, 4.96, 23.4], [1.1, 9.09, 24.86], [4.17, 7.11, 24.19], [1.15, 4.45, 25.01], [2.71, 3.09, 36.23], [4.32, 0.81, 35.94], [2.71, 0.81, 33.81], [4.32, 3.09, 33.87], [2.71, 3.1, 31.49], [4.32, 0.82, 31.49], [2.7, 0.82, 29.18], [4.31, 3.06, 29.07], [2.76, 3.1, 26.56], [4.37, 0.8, 27.1], [2.71, 7.64, 36.23], [4.32, 5.37, 35.94], [2.71, 5.37, 33.81], [4.32, 7.64, 33.87], [2.71, 7.66, 31.49], [4.32, 5.38, 31.49], [2.71, 5.37, 29.22], [4.31, 7.67, 29.09], [2.75, 7.72, 26.48], [4.31, 5.4, 27.19], [5.93, 3.09, 36.23], [1.1, 0.81, 35.94], [5.93, 0.81, 33.81], [1.09, 3.09, 33.87], [5.93, 3.1, 31.49], [1.1, 0.82, 31.49], [5.93, 0.81, 29.21], [1.09, 3.1, 29.03], [5.87, 3.15, 26.55], [1.07, 1.07, 27.09], [5.93, 7.64, 36.23], [1.1, 5.37, 35.94], [5.93, 5.37, 33.81], [1.09, 7.64, 33.87], [5.93, 7.66, 31.49], [1.1, 5.38, 31.49], [5.92, 5.37, 29.21], [1.1, 7.66, 29.05], [5.91, 7.67, 26.55], [1.11, 5.66, 27.13]], "relaxed_positions_A": [[5.46, 2.26, 6.97], [3.3, 6.92, 8.4], [3.25, 2.3, 8.32], [5.72, 5.9, 7.91], [0.79, 7.77, 7.98], [0.57, 2.33, 8.8], [3.97, 0.1, 9.38], [6.4, 4.6, 10.18], [0.11, 9.1, 10.23], [2.47, 5.49, 10.35], [3.92, 3.62, 10.42], [2.55, 9.11, 11.32], [5.77, 6.84, 11.59], [3.22, 2.28, 12.58], [3.22, 6.83, 12.58], [5.76, 1.31, 12.58], [0.69, 3.25, 12.58], [0.69, 6.83, 13.55], [3.91, 4.55, 13.89], [0.0, 0.0, 14.86], [0.0, 4.55, 14.86], [2.53, 0.97, 14.86], [3.91, 8.14, 14.86], [2.53, 4.55, 15.83], [5.76, 2.28, 16.17], [3.22, 6.83, 17.14], [3.22, 2.28, 17.14], [5.76, 5.86, 17.14], [0.69, 7.8, 17.14], [0.69, 2.28, 18.11], [3.91, 0.0, 18.44], [0.03, 4.52, 19.43], [6.43, 9.1, 19.38], [2.56, 5.54, 19.4], [3.91, 3.59, 19.46], [2.52, 0.05, 20.39], [5.77, 6.78, 20.65], [3.2, 2.34, 21.68], [3.26, 6.97, 21.61], [5.73, 1.22, 21.61], [0.6, 3.23, 21.78], [0.83, 6.76, 22.49], [4.09, 2.99, 24.15], [5.08, 0.58, 24.26], [5.66, 4.99, 23.54], [1.08, 9.06, 24.9], [4.15, 7.16, 24.16], [1.15, 4.45, 25.07], [2.71, 2.99, 36.27], [4.32, 0.71, 35.98], [2.71, 0.71, 33.85], [4.32, 2.99, 33.91], [2.71, 3.0, 31.53], [4.32, 0.72, 31.53], [2.71, 0.78, 29.21], [4.31, 3.03, 29.18], [2.78, 3.11, 26.6], [4.37, 0.83, 27.1], [2.71, 7.54, 36.27], [4.32, 5.27, 35.98], [2.71, 5.27, 33.85], [4.32, 7.54, 33.91], [2.71, 7.56, 31.53], [4.32, 5.28, 31.53], [2.72, 5.33, 29.25], [4.31, 7.67, 29.13], [2.76, 7.73, 26.5], [4.31, 5.4, 27.19], [5.93, 2.99, 36.27], [1.1, 0.71, 35.98], [5.93, 0.71, 33.85], [1.1, 2.99, 33.91], [5.93, 3.0, 31.53], [1.1, 0.72, 31.53], [5.93, 0.78, 29.23], [1.09, 3.08, 29.13], [5.86, 3.17, 26.62], [1.08, 1.13, 27.1], [5.93, 7.54, 36.27], [1.1, 5.27, 35.98], [5.93, 5.27, 33.85], [1.1, 7.54, 33.91], [5.93, 7.56, 31.53], [1.1, 5.28, 31.53], [5.92, 5.34, 29.24], [1.1, 7.63, 29.18], [5.88, 7.67, 26.58], [1.12, 5.73, 27.16]], "largest_force_eV_per_A": 0.019}, "notes_on_the_results": {"warnings": ["The joined cell has rearranged, moving an atom of Se in MgSe₂ by 2.0 Å, and another search could end elsewhere.", "The crystals have begun to react or mix, and the values include that. These atoms have lost at least half of their shortest bonds to their own crystal, and are bonded to the other: 2 Se of MgSe₂ (from Se to Pt)."]}, "run_times": ["structure search with the learned potential PET-MAD and D3 (88 atoms): 211 s on 16 vCPUs (AMD EPYC).", "r²SCAN+rVV10 potentials and edges of a bulk crystal in our DFT code (12 atoms): 12 s on 16 vCPUs (Intel Xeon).", "HSE06 band edges of a bulk crystal in our DFT code (12 atoms): 14 s on 16 vCPUs (AMD EPYC).", "r²SCAN+rVV10 relaxation of a slab in our DFT code, 3 runs (40 to 88 atoms): 51 to 244 s each on 16 vCPUs (AMD EPYC, Intel Xeon).", "r²SCAN+rVV10 single point of a slab in our DFT code, 3 runs (40 to 88 atoms): 57 to 388 s each on 16 vCPUs (Intel Xeon)."]}